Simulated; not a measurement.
{"subject": "Diffusion of the Ni interstitial along the (101) twin boundary of NiSi (MnP type)", "series": ["Interstitials diffusing along the (101) twin boundary of NiSi (MnP type), in which the moving element changes", "Diffusion of the Ni interstitial along grain boundaries of NiSi (MnP type), in which the boundary changes"], "method": "Plane-wave PAW r²SCAN, at a cutoff of 480 eV, with no spin–orbit coupling, zero-point energy, tunnelling or entropy. The periodic cell has 224 sites and one defect, 10.1 Å from its images. Its size is fixed, as are the atoms at its second boundary, 13.3 Å away. The perfect crystal's cell has 96 sites, and meshes that are about as dense. A learned potential proposed the defect's forms and the hops between them, some of several atoms at once, within about 4.5 Å of the boundary. An optimiser of ours then relaxed on r²SCAN's forces the forms that might be lowest, and the forms and saddles of the lowest routes, aiming at 0.03 eV/Å, on 4 k-points and with a Gaussian smearing of 0.25 eV. Those runs had no spin. Hops in which atoms pass from site to site in a ring round the cell, or that take an antisite about half its width from the rest of the defect, were left out. Each relaxed hop was traced from end to end, in steps that move no atom by more than about 1 Å, so a short one may have no points but its ends and its top. No frequencies were calculated. Each energy is a single point on 21 k-points, with a search for lower electronic states, extrapolated from a smearing of 0.15 eV. There the program solves a few k-points and interpolates to the rest, and the search's trials take a coarser mesh. The other methods are such single points on r²SCAN's deciding structures, on 21 k-points, scaled to their own volume of NiSi: PBEsol (360 eV, lengths × 0.9978) and RPBE (360 eV, lengths × 1.0162). Lengths, charges and moments are r²SCAN's. A route is a chain of hops that carries the defect on without end, at least partly along the named direction, and its migration barrier is its highest point over that defect's lowest form. Forms with Ni on the other element's site, beside an extra atom of that, were sought too, and a barrier counts from one if it's lowest. Hops to them weren't sought systematically, though any that turned up count, and that atom wasn't followed away. The clean boundary has the crystal's composition, and a strongly bound defect may mean that a real one doesn't. Each migration barrier counts from the lowest state in its own cell, so where the boundary binds the mover it can have a higher one than the crystal and still carry more.", "known_errors": "In random cases without a gap, a second search, twice as hard and on another potential, changed the easiest direction's value by 0.03 eV on average (2% of the mean value), and by over 0.1 eV in 4 of 32, and the other direction's by 0.02 eV on average (1% of the mean value), and by over 0.1 eV in 3 of 32. In tests, mostly of metals' grain boundaries, a new search in a cell of about twice the area changed the easiest direction's value by 0.15 eV on average (8% of the mean value), and by over 0.1 eV in 7 of 12, and the other direction's by 0.13 eV on average (6% of the mean value), and by over 0.1 eV in 3 of 11. One ordered boundary or interface at 0 K isn't a real one, which is more disordered and has many routes.", "lab_check": "Too few measurements could be compared to pass or fail our migration barriers in conducting compounds. The mean error of r²SCAN was 1.56 eV for 3 loosely measured activation energies of guests in films of TiN (205% of their size, with all of ours too high). Such measurements disagree widely, and a film may have open gaps between its grains.", "clean_boundary": {"method": "r²SCAN", "crystal": "MnP type", "disorientation_deg": 85.01, "energy_J_m2": 0.573, "excess_volume_A": 0.15, "roomiest_hole_radius_A": 2.06, "roomiest_hole_radius_in_the_bulk_A": 1.93, "repeat_in_coincidence_cells": 2, "found_by": "A search of 978 trials on interatomic potentials, ranked by the learned PET-MAD, varied the grains' slide, the boundary's number of atoms and its repeat, at the crystal's composition. r²SCAN relaxed the lowest candidates, and this is the lowest of those that ended soundly, or the simplest that ties with it."}, "doubts": ["Some of these results are doubtful; see the notes after them."], "in_the_perfect_crystal": [{"defect": "the Ni interstitial", "searched": {"PET-MAD": {"starts": 150, "forms": 7, "paths": 277}, "r²SCAN": {"forms": 7, "paths": 4, "further_tops_looked_at": 3}}, "forms": [{"form": "A", "atoms_between_sites": ["Ni"], "Ni_atom_farthest_off_a_site": {"neighbours_A": {"Si": [2.13, 2.13, 2.13, 2.13], "Ni": [2.32, 2.41, 2.41, 2.46, 2.46, 2.48]}, "next_atom_beyond_those_A": 3.2, "Voronoi_volume_A3": 9.1, "from_the_nearest_Ni_site_A": 2.17, "Bader_charge_e": -1.21}, "host_atoms_well_off_their_sites": 1, "over_the_lowest_form_eV": {"r²SCAN": 0.0}}, {"form": "B", "atoms_between_sites": ["Ni", "Ni"], "Ni_atom_farthest_off_a_site": {"neighbours_A": {"Si": [2.14, 2.15, 2.15, 2.23], "Ni": [2.39, 2.45, 2.47, 2.55, 2.57, 2.66]}, "next_atom_beyond_those_A": 3.17, "Voronoi_volume_A3": 10.3, "from_the_nearest_Ni_site_A": 2.12, "Bader_charge_e": -0.86}, "host_atoms_well_off_their_sites": 2, "over_the_lowest_form_eV": {"r²SCAN": 1.53}}, {"form": "C", "atoms_between_sites": ["Ni", "Ni"], "Ni_atom_farthest_off_a_site": {"neighbours_A": {"Si": [2.14, 2.17, 2.18, 2.18], "Ni": [2.37, 2.42, 2.45, 2.47, 2.5, 2.54]}, "next_atom_beyond_those_A": 3.32, "Voronoi_volume_A3": 10.0, "from_the_nearest_Ni_site_A": 2.2, "Bader_charge_e": -0.81}, "host_atoms_well_off_their_sites": 2, "over_the_lowest_form_eV": {"r²SCAN": 1.61}}, {"form": "D", "atoms_between_sites": ["Ni", "Ni", "Si"], "Ni_atom_farthest_off_a_site": {"neighbours_A": {"Si": [2.15, 2.18, 2.21, 2.28], "Ni": [2.32, 2.39, 2.55, 2.56, 2.61, 2.66]}, "next_atom_beyond_those_A": 3.05, "Voronoi_volume_A3": 10.9, "from_the_nearest_Ni_site_A": 2.07, "Bader_charge_e": -0.65}, "host_atoms_well_off_their_sites": 3, "over_the_lowest_form_eV": {"r²SCAN": 1.67}}, {"form": "E", "antisites": ["Ni on Si"], "atoms_between_sites": ["Si"], "Ni_atom_farthest_off_a_site": {"neighbours_A": {"Si": [2.07, 2.3, 2.3], "Ni": [2.27, 2.33, 2.57, 2.57, 2.68, 2.68]}, "next_atom_beyond_those_A": 3.07, "Voronoi_volume_A3": 11.5, "from_the_nearest_Ni_site_A": 1.99, "Bader_charge_e": -0.53}, "host_atoms_well_off_their_sites": 2, "over_the_lowest_form_eV": {"r²SCAN": 1.98}}, {"form": "F", "atoms_between_sites": ["Ni", "Ni"], "Ni_atom_farthest_off_a_site": {"neighbours_A": {"Si": [2.14, 2.15, 2.2, 2.22], "Ni": [2.34, 2.42, 2.46, 2.49, 2.63]}, "next_atom_beyond_those_A": 2.87, "Voronoi_volume_A3": 10.7, "from_the_nearest_Ni_site_A": 2.17, "Bader_charge_e": -0.77}, "host_atoms_well_off_their_sites": 2, "over_the_lowest_form_eV": {"r²SCAN": 2.02}}], "main_hops": [{"hop": 1, "between_forms": ["A", "E"], "atoms_that_move_A": [["Ni", 1.81], ["Si", 1.58]], "Ni_at_the_top": {"neighbours_A": {"Si": [2.07, 2.21, 2.56, 2.66], "Ni": [2.25, 2.29, 2.48, 2.49]}, "next_atom_beyond_those_A": 2.94, "Voronoi_volume_A3": 11.5, "Bader_charge_e": -0.56}, "top_over_its_two_ends_eV": {"r²SCAN": [2.06, 0.07]}, "top_over_the_lowest_form_eV": {"r²SCAN": 2.06}}], "lowest_route_in_any_direction": {"hops_in_a_repeat": 2, "repeat_A": 3.34, "highest_hop": 1, "migration_barrier_eV": {"r²SCAN": 2.06, "PBEsol": 2.02, "RPBE": 1.87}}}], "at_the_boundary": [{"defect": "the Ni interstitial", "searched": {"PET-MAD": {"starts": 284, "forms": 34, "paths": 784}, "r²SCAN": {"forms": 10, "paths": 7, "further_tops_looked_at": 20}}, "forms": [{"form": "A", "atoms_between_sites": ["Ni", "Ni", "Si", "Si"], "Ni_atom_farthest_off_a_site": {"height_A": 0.45, "neighbours_A": {"Si": [2.26, 2.32, 2.32, 2.38, 2.45], "Ni": [2.42, 2.55, 2.64, 2.69, 2.7, 2.87]}, "next_atom_beyond_those_A": 3.41, "Voronoi_volume_A3": 11.5, "from_the_nearest_Ni_site_A": 1.89, "Bader_charge_e": -0.4}, "host_atoms_well_off_their_sites": 4, "over_the_lowest_form_eV": {"r²SCAN": 0.0}}, {"form": "B", "atoms_between_sites": ["Ni", "Si"], "Ni_atom_farthest_off_a_site": {"height_A": 0.55, "neighbours_A": {"Si": [2.29, 2.3, 2.3, 2.35], "Ni": [2.38, 2.38, 2.54, 2.54, 2.66, 2.71]}, "next_atom_beyond_those_A": 3.28, "Voronoi_volume_A3": 11.3, "from_the_nearest_Ni_site_A": 2.13, "Bader_charge_e": -0.4}, "host_atoms_well_off_their_sites": 2, "over_the_lowest_form_eV": {"r²SCAN": 0.04}}, {"form": "C", "atoms_between_sites": ["Ni", "Ni", "Ni", "Si", "Si"], "Ni_atom_farthest_off_a_site": {"height_A": 0.55, "neighbours_A": {"Si": [2.29, 2.3, 2.3, 2.35], "Ni": [2.38, 2.38, 2.54, 2.54, 2.66, 2.71]}, "next_atom_beyond_those_A": 3.28, "Voronoi_volume_A3": 11.3, "from_the_nearest_Ni_site_A": 1.67, "Bader_charge_e": -0.4}, "host_atoms_well_off_their_sites": 3, "over_the_lowest_form_eV": {"r²SCAN": 0.04}}, {"form": "D", "atoms_between_sites": ["Ni"], "Ni_atom_farthest_off_a_site": {"height_A": 1.88, "neighbours_A": {"Si": [2.15, 2.15, 2.23, 2.42, 2.46], "Ni": [2.43, 2.43, 2.46, 2.65, 2.65, 2.72, 2.72]}, "next_atom_beyond_those_A": 3.01, "Voronoi_volume_A3": 10.0, "from_the_nearest_Ni_site_A": 2.32, "Bader_charge_e": -0.63}, "host_atoms_well_off_their_sites": 1, "over_the_lowest_form_eV": {"r²SCAN": 0.8}}, {"form": "E", "atoms_between_sites": ["Ni", "Si"], "Ni_atom_farthest_off_a_site": {"height_A": 1.45, "neighbours_A": {"Si": [2.18, 2.21, 2.21, 2.27], "Ni": [2.29, 2.4, 2.4, 2.52, 2.52, 2.8]}, "next_atom_beyond_those_A": 3.52, "Voronoi_volume_A3": 10.8, "from_the_nearest_Ni_site_A": 2.16, "Bader_charge_e": -0.69}, "host_atoms_well_off_their_sites": 2, "over_the_lowest_form_eV": {"r²SCAN": 1.11}}, {"form": "F", "atoms_between_sites": ["Ni", "Ni", "Si", "Si", "Si"], "Ni_atom_farthest_off_a_site": {"height_A": 1.58, "neighbours_A": {"Si": [2.17, 2.18, 2.27, 2.27, 2.34], "Ni": [2.49, 2.49, 2.51, 2.53, 2.63, 2.77]}, "next_atom_beyond_those_A": 3.68, "Voronoi_volume_A3": 10.3, "from_the_nearest_Ni_site_A": 1.88, "Bader_charge_e": -0.68}, "host_atoms_well_off_their_sites": 5, "over_the_lowest_form_eV": {"r²SCAN": 1.12}}, {"form": "G", "atoms_between_sites": ["Ni", "Si", "Si"], "Ni_atom_farthest_off_a_site": {"height_A": 1.87, "neighbours_A": {"Si": [2.18, 2.28, 2.37, 2.5, 2.8], "Ni": [2.42, 2.45, 2.52, 2.58, 2.69, 2.79, 2.87]}, "next_atom_beyond_those_A": 3.27, "Voronoi_volume_A3": 12.1, "from_the_nearest_Ni_site_A": 2.21, "Bader_charge_e": -0.27}, "host_atoms_well_off_their_sites": 3, "over_the_lowest_form_eV": {"r²SCAN": 1.23}}, {"form": "H", "antisites": ["Ni on Si"], "atoms_between_sites": ["Si"], "Ni_atom_farthest_off_a_site": {"height_A": 0.26, "neighbours_A": {"Si": [2.2], "Ni": [2.3, 2.36, 2.37]}, "next_atom_beyond_those_A": 2.72, "Voronoi_volume_A3": 13.2, "from_the_nearest_Ni_site_A": 2.14, "Bader_charge_e": -0.11}, "host_atoms_well_off_their_sites": 2, "over_the_lowest_form_eV": {"r²SCAN": 1.6}}, {"form": "I", "atoms_between_sites": ["Ni", "Si"], "Ni_atom_farthest_off_a_site": {"height_A": 1.19, "neighbours_A": {"Si": [2.14, 2.31, 2.31, 2.36], "Ni": [2.34, 2.34, 2.47, 2.53, 2.53]}, "next_atom_beyond_those_A": 3.13, "Voronoi_volume_A3": 11.8, "from_the_nearest_Ni_site_A": 2.05, "Bader_charge_e": -0.45}, "host_atoms_well_off_their_sites": 2, "over_the_lowest_form_eV": {"r²SCAN": 1.68}}], "main_hops": [{"hop": 1, "between_forms": ["A", "B"], "atoms_that_move_A": [["Ni", 1.16], ["Si", 1.11]], "Ni_at_the_top": {"height_A": 0.1, "neighbours_A": {"Si": [2.25, 2.27, 2.32, 2.42], "Ni": [2.45, 2.53, 2.56, 2.58]}, "next_atom_beyond_those_A": 2.86, "Voronoi_volume_A3": 12.3, "Bader_charge_e": -0.31}, "top_over_its_two_ends_eV": {"r²SCAN": [0.23, 0.19]}, "top_over_the_lowest_form_eV": {"r²SCAN": 0.23}}, {"hop": 2, "between_forms": ["C", "A"], "atoms_that_move_A": [["Ni", 1.19], ["Si", 1.11]], "Ni_at_the_top": {"height_A": 0.1, "neighbours_A": {"Si": [2.26, 2.27, 2.33, 2.42], "Ni": [2.46, 2.54, 2.55, 2.58]}, "next_atom_beyond_those_A": 2.87, "Voronoi_volume_A3": 12.4, "Bader_charge_e": -0.29}, "top_over_its_two_ends_eV": {"r²SCAN": [0.19, 0.23]}, "top_over_the_lowest_form_eV": {"r²SCAN": 0.23}}, {"hop": 3, "between_forms": ["B", "C"], "atoms_that_move_A": [["Ni", 1.43], ["Ni", 1.43]], "Ni_at_the_top": {"height_A": 0.1, "neighbours_A": {"Si": [2.26, 2.27, 2.33, 2.41], "Ni": [2.46, 2.53, 2.56, 2.58]}, "next_atom_beyond_those_A": 2.87, "Voronoi_volume_A3": 12.4, "Bader_charge_e": -0.3}, "top_over_its_two_ends_eV": {"r²SCAN": [0.19, 0.19]}, "top_over_the_lowest_form_eV": {"r²SCAN": 0.24}}, {"hop": 4, "between_forms": ["B", "E"], "atoms_that_move_A": [["Ni", 2.14]], "Ni_at_the_top": {"height_A": 0.98, "neighbours_A": {"Si": [2.19, 2.35, 2.35, 2.59], "Ni": [2.38, 2.41, 2.41, 2.47, 2.47]}, "next_atom_beyond_those_A": 3.24, "Voronoi_volume_A3": 12.0, "Bader_charge_e": -0.29}, "top_over_its_two_ends_eV": {"r²SCAN": [1.11, 0.05]}, "top_over_the_lowest_form_eV": {"r²SCAN": 1.15}}, {"hop": 5, "between_forms": ["B", "H"], "atoms_that_move_A": [["Ni", 2.06], ["Si", 1.9], ["Si", 0.94]], "Ni_at_the_top": {"height_A": 0.39, "neighbours_A": {"Ni": [2.29, 2.29, 2.31, 2.58, 2.59], "Si": [2.35, 2.61, 2.78]}, "next_atom_beyond_those_A": 3.09, "Voronoi_volume_A3": 12.9, "Bader_charge_e": -0.06}, "top_over_its_two_ends_eV": {"r²SCAN": [1.65, 0.1]}, "top_over_the_lowest_form_eV": {"r²SCAN": 1.7}}, {"hop": 6, "between_forms": ["H", "I"], "atoms_that_move_A": [["Ni", 1.19]], "Ni_at_the_top": {"height_A": 0.72, "neighbours_A": {"Si": [2.13, 2.59, 2.68, 2.68], "Ni": [2.33, 2.33, 2.55, 2.55, 2.62, 2.89]}, "next_atom_beyond_those_A": 3.19, "Voronoi_volume_A3": 12.9, "Bader_charge_e": -0.19}, "top_over_its_two_ends_eV": {"r²SCAN": [0.18, 0.1]}, "top_over_the_lowest_form_eV": {"r²SCAN": 1.78}}, {"hop": 7, "between_forms": ["I", "E"], "atoms_that_move_A": [["Si", 2.93]], "Si_at_the_top": {"height_A": 0.33, "neighbours_A": {"Ni": [2.09, 2.22, 2.28, 2.28], "Si": [2.4, 2.4]}, "next_atom_beyond_those_A": 3.06, "Voronoi_volume_A3": 13.0, "Bader_charge_e": 0.68}, "top_over_its_two_ends_eV": {"r²SCAN": [0.32, 0.89]}, "top_over_the_lowest_form_eV": {"r²SCAN": 1.99}}], "lowest_route_along_[010]": {"hops_in_a_repeat": 3, "repeat_A": {"[010]": 6.69, "[-101]": 0.0}, "highest_hop": 3, "migration_barrier_eV": {"r²SCAN": 0.24, "PBEsol": 0.22, "RPBE": 0.19}}, "lowest_route_along_[-101]": {"hops_in_a_repeat": 8, "repeat_A": {"[010]": 0.0, "[-101]": 7.56}, "highest_hop": 7, "migration_barrier_eV": {"r²SCAN": 1.99, "PBEsol": 2.03, "RPBE": 1.74}}}], "result": {"in the perfect crystal": {"migration_barrier_eV": {"r²SCAN": 2.06, "PBEsol": 2.02, "RPBE": 1.87}}, "along [010]": {"migration_barrier_eV": {"r²SCAN": 0.24, "PBEsol": 0.22, "RPBE": 0.19}}, "along [-101]": {"migration_barrier_eV": {"r²SCAN": 1.99, "PBEsol": 2.03, "RPBE": 1.74}}, "segregation_energy_eV_negative_if_bound": {"r²SCAN": -1.58, "PBEsol": -1.53, "RPBE": -1.38}, "easiest_top_over_the_lowest_state_in_the_perfect_crystal_eV": {"r²SCAN": -1.34, "PBEsol": -1.31, "RPBE": -1.19}, "easiest_direction_less_the_perfect_crystal_eV": {"r²SCAN": -1.82, "PBEsol": -1.8, "RPBE": -1.68}, "agreement": "The methods agree on the sign. In r²SCAN, PBEsol and RPBE the migration barrier is lower along the boundary. They span 0.14 eV, or 8% of the largest.", "with_the_segregation_energy_counted": {"about": "That difference plus the segregation energy is the change in the activation energy of the flux that this defect carries, while it's dilute and in equilibrium with the perfect crystal. A strongly bound one soon fills its sites, and then gains less. Another defect may carry more.", "easiest_direction_less_the_perfect_crystal_eV": {"r²SCAN": -3.4, "PBEsol": -3.33, "RPBE": -3.06}, "agreement": "The methods agree on the sign. In r²SCAN, PBEsol and RPBE that flux has a lower activation energy along the boundary. They span 0.34 eV, or 10% of the largest."}, "log10_rates": {"about": "The common logarithm of (kT/h) exp(−E/kT), per second, with that migration barrier as E. The prefactor is assumed, and entropies and correlation are left out, so it may be off by a few powers of ten. It's for a defect that is already there.", "at_100_C": {"easiest direction": {"r²SCAN": 9.6, "PBEsol": 9.9, "RPBE": 10.3, "spread": 0.7}, "perfect crystal": {"r²SCAN": -14.9, "PBEsol": -14.4, "RPBE": -12.4, "spread": 2.5}}, "at_400_C": {"easiest direction": {"r²SCAN": 11.4, "PBEsol": 11.5, "RPBE": 11.7, "spread": 0.3}, "perfect crystal": {"r²SCAN": -2.3, "PBEsol": -2.0, "RPBE": -0.9, "spread": 1.4}}}}, "structures": {"of": "the Ni interstitial, at the boundary, relaxed in r²SCAN", "cell_A": [[6.6893, 7.5588, 0.0], [-6.6893, 7.5588, 0.0], [0.0, 0.0, 26.6576]], "boundary_at_z_A": 13.33, "symbols": "Si Si Si Si Si Si Si Si Si Si Si Si Si Si Si Si Ni Ni Ni Ni Ni Ni Ni Ni Ni Ni Ni Ni Ni Ni Ni Ni Ni Ni Ni Ni Ni Ni Ni Ni Si Si Si Si Si Si Si Si Si Si Si Si Si Si Si Si Si Si Si Si Si Si Si Si Si Si Si Si Si Si Si Si Si Si Si Si Si Si Si Si Si Si Si Si Si Si Si Si Si Si Si Si Si Si Si Si Si Si Si Si Si Si Si Si Si Si Si Si Si Si Si Si Si Si Si Si Si Si Si Si Si Si Si Si Si Si Si Si Si Si Si Si Si Si Si Si Ni Ni Ni Ni Ni Ni Ni Ni Ni Ni Ni Ni Ni Ni Ni Ni Ni Ni Ni Ni Ni Ni Ni Ni Ni Ni Ni Ni Ni Ni Ni Ni Ni Ni Ni Ni Ni Ni Ni Ni Ni Ni Ni Ni Ni Ni Ni Ni Ni Ni Ni Ni Ni Ni Ni Ni Ni Ni Ni Ni Ni Ni Ni Ni Ni Ni Ni Ni Ni Ni Ni Ni Ni Ni Ni Ni Ni Ni Ni Ni Ni Ni Ni Ni Ni Ni Ni Ni Ni", "lowest_form_A": [[2.51, 5.13, 0.21], [5.85, 4.46, 0.3], [0.84, 1.82, 1.82], [4.18, 1.82, 1.82], [0.84, 5.6, 24.84], [4.18, 5.6, 24.84], [5.85, 0.68, 26.36], [2.51, 1.35, 26.45], [2.51, 12.69, 0.21], [5.85, 12.02, 0.3], [0.84, 9.38, 1.82], [4.18, 9.38, 1.82], [0.84, 13.16, 24.84], [4.18, 13.16, 24.84], [5.85, 8.24, 26.36], [2.51, 8.91, 26.45], [0.57, 6.38, 0.34], [4.44, 6.38, 0.34], [0.96, 4.14, 1.7], [4.05, 4.14, 1.7], [2.51, 0.21, 1.78], [5.85, 0.26, 1.91], [5.85, 4.04, 24.75], [2.51, 3.99, 24.88], [0.96, 0.36, 24.96], [4.05, 0.36, 24.96], [4.44, 2.61, 26.31], [0.57, 2.6, 26.31], [0.57, 13.94, 0.34], [4.44, 13.94, 0.34], [0.96, 11.7, 1.7], [4.05, 11.7, 1.7], [2.51, 7.77, 1.78], [5.85, 7.82, 1.91], [5.85, 11.6, 24.75], [2.51, 11.55, 24.88], [0.96, 7.92, 24.96], [4.05, 7.92, 24.96], [4.44, 10.16, 26.31], [0.57, 10.16, 26.31], [0.83, 6.31, 2.58], [4.18, 6.31, 2.58], [5.85, 4.38, 3.19], [2.51, 4.41, 3.32], [2.51, 1.31, 3.82], [5.85, 1.31, 3.88], [4.18, 5.97, 5.69], [0.84, 5.98, 5.69], [4.18, 2.89, 6.28], [0.84, 2.89, 6.29], [5.85, 0.96, 7.0], [2.51, 0.99, 7.02], [5.83, 5.42, 7.63], [2.5, 5.45, 7.68], [0.84, 2.6, 9.48], [4.18, 2.6, 9.47], [4.2, 7.0, 10.08], [0.79, 7.0, 10.09], [5.85, 5.14, 10.75], [2.51, 5.19, 11.9], [5.86, 2.04, 11.48], [2.51, 2.07, 11.52], [0.81, 7.07, 12.91], [4.18, 7.09, 12.92], [4.18, 2.66, 13.5], [0.85, 2.67, 13.51], [2.52, 5.64, 15.38], [5.82, 5.7, 15.19], [2.51, 1.18, 15.96], [5.89, 1.23, 15.91], [0.85, 3.12, 16.64], [4.18, 3.12, 16.65], [4.18, 6.24, 17.26], [0.84, 6.23, 17.25], [2.51, 1.58, 19.02], [5.86, 1.58, 19.04], [2.51, 4.68, 19.7], [5.86, 4.68, 19.66], [0.83, 6.61, 20.39], [4.19, 6.61, 20.39], [0.84, 2.14, 20.99], [4.18, 2.14, 21.0], [5.86, 5.07, 22.78], [2.51, 5.08, 22.84], [2.51, 0.62, 23.35], [5.85, 0.58, 23.47], [0.83, 2.52, 24.08], [4.18, 2.52, 24.08], [0.83, 13.86, 2.58], [4.18, 13.87, 2.58], [5.86, 11.94, 3.18], [2.51, 11.97, 3.3], [2.51, 8.87, 3.82], [5.86, 8.87, 3.88], [4.18, 13.52, 5.66], [0.84, 13.53, 5.66], [4.18, 10.44, 6.27], [0.83, 10.44, 6.27], [5.85, 8.52, 7.01], [2.51, 8.51, 7.0], [5.87, 12.98, 7.63], [2.5, 12.98, 7.62], [0.82, 10.07, 9.4], [4.18, 10.07, 9.41], [4.15, 14.56, 9.97], [0.87, 14.58, 10.0], [5.85, 12.69, 10.73], [2.5, 12.67, 10.68], [5.84, 9.61, 11.49], [2.5, 9.64, 11.44], [0.91, 14.39, 13.08], [4.09, 14.27, 13.12], [4.18, 10.55, 13.52], [0.84, 10.56, 13.52], [2.5, 13.3, 15.15], [5.89, 13.25, 15.17], [2.51, 8.82, 15.89], [5.82, 8.79, 15.91], [0.81, 10.72, 16.57], [4.21, 10.72, 16.57], [4.2, 13.77, 17.2], [0.83, 13.78, 17.2], [2.51, 9.16, 19.01], [5.84, 9.15, 19.04], [2.51, 12.24, 19.62], [5.85, 12.24, 19.65], [0.84, 14.18, 20.37], [4.18, 14.17, 20.37], [0.84, 9.71, 20.97], [4.18, 9.71, 20.97], [5.84, 12.63, 22.78], [2.51, 12.63, 22.83], [2.51, 8.18, 23.35], [5.85, 8.14, 23.47], [0.83, 10.08, 24.08], [4.18, 10.08, 24.08], [0.83, 2.88, 4.02], [4.18, 2.88, 4.02], [2.5, 6.62, 4.13], [5.85, 6.58, 4.13], [4.17, 0.68, 5.44], [0.85, 0.68, 5.44], [5.85, 4.39, 5.49], [2.51, 4.4, 5.55], [4.18, 7.02, 7.8], [0.82, 7.02, 7.8], [5.85, 3.16, 7.83], [2.51, 3.19, 7.87], [0.83, 4.84, 9.18], [4.19, 4.84, 9.18], [5.82, 0.98, 9.27], [2.51, 1.01, 9.28], [0.82, 3.65, 11.48], [4.21, 3.66, 11.48], [5.96, 7.32, 11.56], [2.5, 7.42, 11.47], [1.09, 4.94, 13.78], [5.94, 1.17, 13.66], [2.51, 1.08, 13.7], [5.78, 3.42, 15.03], [2.52, 3.33, 15.12], [4.13, 7.26, 15.17], [0.89, 7.25, 15.16], [5.85, 4.66, 17.39], [2.51, 4.64, 17.46], [4.21, 0.92, 17.5], [0.81, 0.93, 17.5], [2.51, 6.9, 18.84], [5.85, 6.88, 18.82], [0.84, 3.16, 18.89], [4.18, 3.16, 18.89], [2.51, 0.56, 21.13], [5.86, 0.57, 21.17], [0.83, 4.41, 21.23], [4.19, 4.41, 21.23], [5.86, 2.78, 22.52], [2.51, 2.82, 22.54], [0.83, 6.64, 22.65], [4.19, 6.64, 22.65], [0.83, 10.44, 4.0], [4.18, 10.44, 4.0], [2.51, 14.18, 4.12], [5.86, 14.14, 4.13], [4.18, 8.23, 5.44], [0.84, 8.23, 5.44], [5.86, 11.95, 5.49], [2.51, 11.94, 5.52], [4.18, 14.57, 7.75], [0.84, 14.58, 7.76], [5.85, 10.72, 7.83], [2.51, 10.72, 7.83], [0.81, 12.37, 9.14], [4.19, 12.36, 9.14], [5.88, 8.55, 9.27], [2.5, 8.53, 9.24], [0.84, 11.16, 11.36], [4.16, 11.17, 11.37], [5.7, 14.87, 11.57], [2.54, 14.86, 11.54], [2.44, 12.52, 12.95], [5.52, 12.49, 12.96], [5.79, 8.72, 13.66], [2.49, 8.78, 13.64], [5.92, 10.97, 15.03], [2.51, 10.98, 15.05], [4.23, 14.87, 15.23], [0.79, 14.87, 15.23], [5.86, 12.21, 17.39], [2.51, 12.23, 17.35], [4.17, 8.51, 17.46], [0.85, 8.5, 17.46], [2.51, 14.44, 18.79], [5.86, 14.44, 18.82], [0.83, 10.74, 18.85], [4.18, 10.74, 18.85], [2.51, 8.13, 21.12], [5.85, 8.13, 21.17], [0.85, 11.97, 21.21], [4.17, 11.97, 21.21], [5.85, 10.34, 22.52], [2.51, 10.38, 22.52], [0.83, 14.2, 22.64], [4.18, 14.2, 22.64], [6.25, 4.97, 12.98], [3.96, 4.95, 13.77]], "top_of_the_easiest_route_A": [[2.51, 5.13, 0.21], [5.85, 4.46, 0.3], [0.84, 1.82, 1.82], [4.18, 1.82, 1.82], [0.84, 5.6, 24.84], [4.18, 5.6, 24.84], [5.85, 0.68, 26.36], [2.51, 1.35, 26.45], [2.51, 12.69, 0.21], [5.85, 12.02, 0.3], [0.84, 9.38, 1.82], [4.18, 9.38, 1.82], [0.84, 13.16, 24.84], [4.18, 13.16, 24.84], [5.85, 8.24, 26.36], [2.51, 8.91, 26.45], [0.57, 6.38, 0.34], [4.44, 6.38, 0.34], [0.96, 4.14, 1.7], [4.05, 4.14, 1.7], [2.51, 0.21, 1.78], [5.85, 0.26, 1.91], [5.85, 4.04, 24.75], [2.51, 3.99, 24.88], [0.96, 0.36, 24.96], [4.05, 0.36, 24.96], [4.44, 2.61, 26.31], [0.57, 2.6, 26.31], [0.57, 13.94, 0.34], [4.44, 13.94, 0.34], [0.96, 11.7, 1.7], [4.05, 11.7, 1.7], [2.51, 7.77, 1.78], [5.85, 7.82, 1.91], [5.85, 11.6, 24.75], [2.51, 11.55, 24.88], [0.96, 7.92, 24.96], [4.05, 7.92, 24.96], [4.44, 10.16, 26.31], [0.57, 10.16, 26.31], [0.83, 6.31, 2.58], [4.19, 6.31, 2.58], [5.85, 4.38, 3.19], [2.51, 4.41, 3.31], [2.51, 1.31, 3.82], [5.85, 1.31, 3.88], [4.18, 5.98, 5.69], [0.84, 5.96, 5.66], [4.19, 2.88, 6.29], [0.84, 2.88, 6.28], [5.85, 0.96, 7.01], [2.51, 0.96, 7.02], [5.85, 5.44, 7.65], [2.55, 5.42, 7.66], [0.84, 2.5, 9.42], [4.2, 2.56, 9.46], [4.12, 7.04, 10.1], [0.8, 6.97, 9.94], [5.86, 5.12, 11.23], [2.51, 5.12, 10.71], [5.87, 2.06, 11.52], [2.5, 2.03, 11.49], [0.78, 6.52, 13.15], [4.08, 7.12, 12.9], [4.17, 2.82, 13.54], [0.84, 2.97, 13.52], [2.52, 5.69, 15.14], [5.87, 5.66, 15.35], [2.48, 1.22, 15.92], [5.85, 1.21, 15.94], [0.83, 3.14, 16.6], [4.18, 3.13, 16.6], [4.17, 6.24, 17.22], [0.84, 6.22, 17.2], [2.5, 1.6, 19.02], [5.85, 1.58, 19.03], [2.51, 4.68, 19.64], [5.85, 4.68, 19.68], [0.83, 6.62, 20.37], [4.18, 6.61, 20.38], [0.84, 2.15, 20.98], [4.18, 2.15, 20.98], [5.85, 5.08, 22.78], [2.5, 5.07, 22.83], [2.51, 0.62, 23.35], [5.85, 0.58, 23.47], [0.83, 2.52, 24.07], [4.18, 2.52, 24.08], [0.83, 13.86, 2.58], [4.18, 13.87, 2.58], [5.85, 11.94, 3.18], [2.5, 11.97, 3.31], [2.51, 8.87, 3.82], [5.85, 8.87, 3.88], [4.18, 13.52, 5.67], [0.84, 13.54, 5.7], [4.18, 10.44, 6.28], [0.82, 10.44, 6.28], [5.85, 8.51, 7.0], [2.51, 8.52, 7.0], [5.85, 12.98, 7.6], [2.47, 12.99, 7.68], [0.83, 10.13, 9.48], [4.17, 10.07, 9.39], [4.26, 14.58, 10.03], [0.84, 14.58, 10.1], [5.85, 12.65, 10.7], [2.52, 12.71, 10.74], [5.85, 9.63, 11.45], [2.52, 9.57, 11.48], [0.85, 14.68, 12.93], [4.26, 14.45, 13.05], [4.18, 10.56, 13.53], [0.82, 10.23, 13.5], [2.48, 13.25, 15.18], [5.85, 13.29, 15.15], [2.53, 8.79, 15.91], [5.85, 8.8, 15.9], [0.83, 10.69, 16.64], [4.16, 10.71, 16.56], [4.17, 13.79, 17.2], [0.84, 13.78, 17.26], [2.51, 9.15, 19.02], [5.84, 9.15, 19.02], [2.51, 12.25, 19.65], [5.85, 12.24, 19.63], [0.83, 14.17, 20.38], [4.19, 14.18, 20.37], [0.83, 9.71, 20.99], [4.18, 9.71, 20.97], [5.85, 12.63, 22.77], [2.51, 12.63, 22.83], [2.51, 8.18, 23.35], [5.85, 8.14, 23.47], [0.83, 10.08, 24.08], [4.18, 10.08, 24.08], [0.83, 2.88, 4.01], [4.19, 2.88, 4.02], [2.51, 6.62, 4.13], [5.85, 6.58, 4.14], [4.18, 0.67, 5.45], [0.85, 0.67, 5.44], [5.85, 4.39, 5.5], [2.52, 4.38, 5.54], [4.18, 7.02, 7.81], [0.84, 7.0, 7.74], [5.86, 3.18, 7.86], [2.52, 3.16, 7.85], [0.84, 4.78, 9.14], [4.27, 4.84, 9.24], [5.87, 1.0, 9.27], [2.54, 0.97, 9.27], [0.84, 3.61, 11.4], [4.14, 3.61, 11.44], [5.82, 7.39, 11.52], [2.29, 7.29, 11.57], [2.44, 4.9, 12.96], [5.8, 1.13, 13.69], [2.5, 1.16, 13.67], [5.88, 3.36, 15.09], [2.5, 3.4, 15.06], [4.21, 7.25, 15.15], [0.86, 7.31, 15.22], [5.84, 4.65, 17.44], [2.52, 4.66, 17.37], [4.16, 0.94, 17.49], [0.82, 0.93, 17.47], [2.51, 6.88, 18.8], [5.84, 6.89, 18.83], [0.83, 3.18, 18.86], [4.18, 3.17, 18.87], [2.51, 0.57, 21.12], [5.86, 0.56, 21.17], [0.84, 4.42, 21.2], [4.16, 4.41, 21.22], [5.85, 2.79, 22.53], [2.5, 2.82, 22.53], [0.83, 6.64, 22.63], [4.18, 6.64, 22.64], [0.83, 10.44, 4.02], [4.18, 10.44, 4.01], [2.5, 14.18, 4.13], [5.85, 14.14, 4.13], [4.17, 8.24, 5.44], [0.84, 8.23, 5.44], [5.85, 11.94, 5.48], [2.5, 11.95, 5.54], [4.18, 14.57, 7.78], [0.83, 14.57, 7.82], [5.86, 10.72, 7.83], [2.49, 10.73, 7.85], [0.76, 12.4, 9.26], [4.18, 12.37, 9.15], [5.85, 8.53, 9.25], [2.48, 8.53, 9.26], [0.91, 11.2, 11.49], [4.17, 11.14, 11.36], [5.98, 14.84, 11.57], [2.6, 14.87, 11.55], [2.95, 12.54, 12.98], [5.68, 12.51, 12.96], [5.82, 8.77, 13.64], [2.58, 8.74, 13.67], [5.88, 10.98, 15.05], [2.43, 10.97, 15.03], [4.15, 14.86, 15.22], [0.8, 14.82, 15.18], [5.84, 12.23, 17.36], [2.52, 12.22, 17.39], [4.19, 8.51, 17.46], [0.85, 8.49, 17.48], [2.51, 14.45, 18.81], [5.85, 14.44, 18.8], [0.83, 10.73, 18.88], [4.17, 10.74, 18.85], [2.51, 8.12, 21.12], [5.85, 8.13, 21.16], [0.85, 11.97, 21.22], [4.18, 11.97, 21.21], [5.85, 10.34, 22.52], [2.51, 10.38, 22.53], [0.83, 14.2, 22.64], [4.19, 14.2, 22.64], [7.37, 4.99, 13.77], [4.86, 5.05, 13.43]]}, "notes_on_the_results": {"doubts": ["For the Ni interstitial, at the boundary: its route along [-101] passes a form with an atom on another element's site, and such routes weren't sought systematically.", "For the Ni interstitial, in the perfect crystal: its route in any direction passes a form with an atom on another element's site, and such routes weren't sought systematically."]}, "run_times": ["search for forms and paths on the learned potential PET-MAD (225 atoms): 14,237 s on 16 vCPUs (AMD EPYC).", "r²SCAN relaxations of forms, paths and saddles in the DFT code, 21 runs (225 atoms): 232 to 1,671 s each on 16 vCPUs (AMD EPYC, AMD EPYC 9755, Intel Xeon, Intel Xeon Platinum 8488C).", "search for forms and paths on the learned potential PET-MAD, 13 runs (97 to 225 atoms): 2 to 4,647 s each on 8 vCPUs (AMD EPYC).", "r²SCAN single point, with a search for lower electronic states, in the DFT code, 16 runs (225 atoms): 54 to 69 s each on one H100.", "PBEsol stresses of the perfect crystal, for its lattice, in the DFT code (8 atoms): 54 s on 16 vCPUs (AMD EPYC).", "PBEsol single point, with a search for lower electronic states, in the DFT code, 5 runs (225 atoms): 29 to 41 s each on one H100.", "RPBE stresses of the perfect crystal, for its lattice, in the DFT code (8 atoms): 49 s on 16 vCPUs (AMD EPYC).", "RPBE single point, with a search for lower electronic states, in the DFT code, 5 runs (225 atoms): 29 to 42 s each on one H100.", "r²SCAN single point, with a search for lower electronic states, in the DFT code (224 atoms): 55 s on one H200.", "PBEsol single point, with a search for lower electronic states, in the DFT code (224 atoms): 27 s on one H200.", "RPBE single point, with a search for lower electronic states, in the DFT code (224 atoms): 39 s on one H200.", "r²SCAN relaxations of forms, paths and saddles in the DFT code, 11 runs (97 atoms): 124 to 1,216 s each on 8 vCPUs (AMD EPYC, Intel Xeon).", "r²SCAN single point, with a search for lower electronic states, in the DFT code, 8 runs (96 to 97 atoms): 413 to 794 s each on 8 vCPUs (AMD EPYC, Intel Xeon).", "PBEsol single point, with a search for lower electronic states, in the DFT code, 3 runs (96 to 97 atoms): 172 to 258 s each on 8 vCPUs (AMD EPYC, Intel Xeon).", "RPBE single point, with a search for lower electronic states, in the DFT code, 3 runs (96 to 97 atoms): 156 to 248 s each on 8 vCPUs (AMD EPYC)."]}